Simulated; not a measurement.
{"material": "a (111) superlattice of perovskite SrTiO₃ and CaTiO₃, with 2 and 2 planes of cations in turn, stress-free", "wanted": "its energy against competing phases", "series": ["a (111) superlattice of perovskite SrTiO₃ and another oxide, with 2 and 2 planes of cations in turn, stress-free: that oxide changes", "a (111) superlattice of perovskite SrTiO₃ and CaTiO₃, stress-free: the number of planes of each changes", "a (hkl) superlattice of perovskite SrTiO₃ and CaTiO₃, with 2 and 2 planes of cations in turn, stress-free: the layers' plane changes"], "method": "Plane-wave PAW DFT in VASP 6.6.1 (a patched build, r10), at 0 K and without spin, in a neutral periodic cell, Sr₄Ca₄Ti₈O₂₄. It has a cutoff of 600 eV, mostly the GW potentials, a correction for Pulay stress, and 8 k-points, moved a quarter of a step off Γ. The learned potential PET-MAD searched for distortions from 34 shaken starts, and PBEsol relaxed its lowest 3 minima and went on from the lowest. Each functional relaxed the atoms and the lattice itself, and went on downhill wherever a vibration at Γ was unstable, alone or with a strain, whose stiffness was taken from the learned potential. So only distortions with this cell's period were tried. Each other phase has its own search and relaxations, in a cell and on a k-mesh of its own. HSE06's energies are for the r²SCAN+rVV10 structures, as PBEsol's on a fine k-mesh plus the hybrid's change from it on a coarse one.", "definitions": "A formula unit is that of the undoped host, SrTiO₃, with its share of any added or missing atoms. Energies have no zero-point or thermal part, and no surfaces. A cell's framework is the bonds of the cations on Ti's sites, up to 1.3 times each one's mean length. The cell counts as its phase while it keeps most of the ideal framework's bonds, gains few others, and keeps roughly its shape, so it may be tilted, distorted, or rebuilt around a dopant. Coordinations are Hoppe's effective ones. Other compounds of these elements, which weren't tried, may lie lower.", "known_errors": ["These energies have no check against measurements for such oxides.", "No superlattice has a check against measurements.", "In four cases, finer k-meshes moved these energies by up to 1.5 meV per formula unit (6% of that difference), and HSE06's by up to 4 meV (1% of that one).", "The learned potential slightly favours polar forms. Of the first 135 cells that were searched again from another seed, two ended lower, by 1 and 4 meV per formula unit. "], "a_formula_unit_could_split_into": {"perovskite SrTiO₃": 0.5, "perovskite CaTiO₃": 0.5}, "its energy over the compounds into which it could split, in meV per formula unit": {"r²SCAN+rVV10": 70.0, "PBEsol": 61.5, "LDA": 66.4, "HSE06": 69.8, "methods_agree_on_the_sign": "yes"}, "each_phase_in_r²SCAN+rVV10": {"perovskite": {"space_group": "P1", "a_b_c_A": [3.858, 3.858, 3.849], "volume_per_formula_unit_A3": 57.28, "mean_bond_A_and_coordination": {"Sr": [2.665, 10.2], "Ca": [2.545, 8.5], "Ti": [1.953, 6.0]}, "framework's_bonds": {"ideal": 48, "lost": 0, "new": 0}, "largest_shift_from_an_ideal_site_A": 0.42, "HSE06_gap_eV": 3.76}, "perovskite SrTiO₃": {"space_group": "Cc", "a_b_c_A": [3.899, 3.899, 3.894], "volume_per_formula_unit_A3": 59.2, "mean_bond_A_and_coordination": {"Sr": [2.743, 11.7], "Ti": [1.949, 5.9]}, "framework's_bonds": {"ideal": 24, "lost": 0, "new": 0}, "largest_shift_from_an_ideal_site_A": 0.13, "HSE06_gap_eV": 3.49}, "perovskite CaTiO₃": {"space_group": "Pnma", "a_b_c_A": [3.813, 3.813, 3.802], "volume_per_formula_unit_A3": 55.25, "mean_bond_A_and_coordination": {"Ca": [2.462, 7.7], "Ti": [1.953, 6.0]}, "framework's_bonds": {"ideal": 24, "lost": 0, "new": 0}, "largest_shift_from_an_ideal_site_A": 0.44, "HSE06_gap_eV": 3.97}}, "run_times": ["a search with the learned potential PET-MAD, 3 runs (20 to 40 atoms): 93 to 157 s each on 16 vCPUs (AMD EPYC, Intel Xeon).", "PBEsol relaxation in VASP, 4 runs (40 atoms): 312 to 901 s each on 32 vCPUs (AMD EPYC, Intel Xeon).", "PBEsol forces on displaced atoms in VASP, 13 runs (40 atoms): 1,079 to 3,109 s each on 32 vCPUs (AMD EPYC, Intel Xeon).", "r²SCAN+rVV10 relaxation in VASP, 2 runs (40 atoms): 837 to 1,253 s each on 32 vCPUs (AMD EPYC).", "PBEsol permittivity and Born charges by perturbation theory in VASP, 2 runs (40 atoms): 1,582 to 1,626 s each on 32 vCPUs (AMD EPYC).", "r²SCAN+rVV10 forces on displaced atoms in VASP, 8 runs (40 atoms): 1,016 to 1,783 s each on 32 vCPUs (AMD EPYC, Intel Xeon).", "r²SCAN+rVV10 relaxation under constant forces in VASP, 7 runs (40 atoms): 1,044 to 2,070 s each on 32 vCPUs (AMD EPYC, Intel Xeon).", "r²SCAN+rVV10 levels on a fine mesh in VASP (40 atoms): 566 s on 32 vCPUs (Intel Xeon).", "PBEsol relaxation under constant forces in VASP, 2 runs (40 atoms): 952 to 1,230 s each on 32 vCPUs (AMD EPYC).", "PBEsol levels on a fine mesh in VASP, 2 runs (40 atoms): 490 to 589 s each on 32 vCPUs (AMD EPYC).", "LDA relaxation in VASP (40 atoms): 653 s on 32 vCPUs (AMD EPYC).", "LDA forces on displaced atoms in VASP, 3 runs (40 atoms): 271 to 5,587 s each on 32 vCPUs (AMD EPYC, Intel Xeon).", "LDA permittivity and Born charges by perturbation theory in VASP (40 atoms): 1,119 s on 32 vCPUs (AMD EPYC).", "LDA relaxation under constant forces in VASP (40 atoms): 547 s on 32 vCPUs (AMD EPYC).", "LDA levels on a fine mesh in VASP (40 atoms): 375 s on 32 vCPUs (AMD EPYC).", "HSE06 single point in VASP, 3 runs (20 to 40 atoms): 371 to 1,228 s each on 32 vCPUs (AMD EPYC).", "dielectric-dependent hybrid single point in VASP (40 atoms): 1,221 s on 32 vCPUs (AMD EPYC).", "PBEsol relaxation in VASP, 4 runs (20 atoms): 103 to 316 s each on 16 vCPUs (AMD EPYC, Intel Xeon).", "PBEsol forces on displaced atoms in VASP, 4 runs (20 atoms): 582 to 1,289 s each on 16 vCPUs (AMD EPYC).", "r²SCAN+rVV10 relaxation in VASP, 3 runs (20 atoms): 293 to 1,237 s each on 16 vCPUs (AMD EPYC).", "PBEsol permittivity and Born charges by perturbation theory in VASP, 2 runs (20 atoms): 872 to 1,308 s each on 16 vCPUs (AMD EPYC).", "r²SCAN+rVV10 forces on displaced atoms in VASP, 6 runs (20 atoms): 498 to 1,066 s each on 16 vCPUs (AMD EPYC, Intel Xeon).", "LDA relaxation in VASP, 2 runs (20 atoms): 141 to 856 s each on 16 vCPUs (AMD EPYC).", "LDA forces on displaced atoms in VASP, 4 runs (20 atoms): 135 to 623 s each on 16 vCPUs (AMD EPYC).", "PBEsol levels on a fine mesh in VASP, 2 runs (20 atoms): 107 to 176 s each on 16 vCPUs (AMD EPYC, Intel Xeon)."]}